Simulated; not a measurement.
{"reaction": "Ti(N(CH3)2)4 + Si2H6 → TiH(N(CH3)2)3 + CH3N(CH3)SiH2SiH3", "what": "Exchange of ligands in the gas: N(CH3)2 on Ti changes places with H on the Si of Si2H6.", "about": "One reaction of two uncharged molecules in the gas. The first is a precursor for atomic layer or chemical vapour deposition, a fragment of one or the product of its earlier exchanges, and the other a co-reactant, etchant, by-product or radical that it may meet. Such reactions run where doses overlap, and are only analogues of those on a surface. The reaction was listed by rule, so the same pair may react faster in another way, and its molecules may never have been made. Each is taken as a monomer, though some, such as BH3 and many of Al's, dimerise. Formulas show which atoms are joined, and no multiple bonds.", "method": {"program": "PySCF 2.15.1, in Gaussian basis sets with density fitting. Elements beyond Kr have scalar-relativistic core potentials, and lighter ones no relativity.", "search": "The learned potential OrbMol-v2 searched each molecule's shapes, conformers and spins. It sought the path from random guesses with the bonds half made, and by drawing the free molecules together, and followed each saddle down on both sides. Isomers of one complex are taken to interconvert freely.", "structures": "The lowest few forms of each molecule and the lowest path's saddles were relaxed in ωB97X-D3(BJ), in def2-TZVP with def2-SVP on C and H. So were that path's intermediates, and the reactants' complex and the deepest one where the potential binds them by over 34 kJ/mol, in one whole spin. That functional also gave the harmonic vibrations (by finite differences), the dipoles, the Mayer bond orders and the Hirshfeld charges, whose free atoms are spherical, spin-restricted Hartree–Fock ones.", "energies": "Single points on those structures in def2-TZVPD, with no counterpoise correction. ωB97M-V is the main method, and each molecule has the spin that is lowest in it. Open shells are unrestricted, and so is a singlet saddle, pair's complex or molecule with a partly filled d shell, where ωB97X-D3(BJ) finds that lower. Those states were tested for stability only in that functional, from which the others start. The d⁰ molecules of Cr, Ru and Os were tested too, unless a doubt says otherwise, but are taken as open shells only where all four functionals prefer that by 8 kJ/mol or more, since exact exchange favours it. Other singlet molecules are restricted and untested. r²SCAN has no exact exchange, and usually puts barriers too low. Spin–orbit coupling is left out, but for the levels of free O, OH and halogen atoms, which are from separate first-order PBE0 runs in our DFT code.", "thermal_terms": "Ideal gases at 1 bar, of rigid rotors with unscaled harmonic vibrations, each in one conformer. The entropy of modes under about 100 cm⁻¹ is damped by Grimme's formula. All the methods share these terms.", "rates": "Transition-state theory from the free reactants over each saddle, with Eckart's tunnelling. That is in series with their meeting, as hard spheres 5 Å across, and with the products' parting, by detailed balance with such a meeting (or for a single product, with its falling apart at kT/h). They're forward rates, in the limit of high pressure, with any complex in a steady state. An error of 10 kJ/mol changes one eightfold at 300 °C. The shared entropies' error can be tenfold too, and isn't in the spread."}, "known_errors": ["Against measurements on small molecules, ωB97M-V missed three of our five marks. Its reaction enthalpies are off by 7 kJ/mol on average (8%) in 27 cases with no transition metal, which passed, and by 20 (24%) in 14 with one, which missed. Its 16 rates of abstraction are off threefold on average, which passed. Its 12 other rates are off twentyfold, and their changes between like cases by 106%, which missed. The worst are its only two of transition metals: Ti(NMe2)4 with NH3 is ten million times too slow, for no known reason, and Fe(CO)4 with H2, which changes spin, 20,000 times too fast. Its 20 activation energies are off by 7 kJ/mol (42%), which missed. In that order CCSD(T), which lacks that Ti case, is off by 6%, 16%, elevenfold, eightfold and 21%. Four more cases have no calculated rate. Nearly all the rates are of silanes and germanes, and none is of Mo, W, Ru, Rh or Ir, nor of an exchange between centres, a silylation, an addition to an oxo or a transfer of O.", "In 47 random cases with a rate, most of them small, a separate search from other random starts gave one over ten times higher in 1 (2%), by 300,000 times, and over ten times lower in 2.", "DFT refines only the potential's lowest saddle for a stage, unless that fails. "], "molecules": {"Ti(N(CH3)2)4": {"spin": "singlet", "reacting_bonds": ["Ti–N 1.90 Å, order 0.96"], "dipole_D": 0.0, "symmetry_number": 2}, "Si2H6": {"spin": "singlet", "reacting_bonds": ["Si–H 1.49 Å, order 0.95"], "charges_e": ["Si +0.20"], "dipole_D": 0.0, "symmetry_number": 6}, "TiH(N(CH3)2)3": {"spin": "singlet", "reacting_bonds": ["Ti–H 1.73 Å, order 0.92"], "dipole_D": 1.98, "symmetry_number": 3}, "CH3N(CH3)SiH2SiH3": {"spin": "singlet", "reacting_bonds": ["Si–N 1.72 Å, order 1.12"], "charges_e": ["Si +0.26"], "dipole_D": 1.26, "symmetry_number": 1}}, "reaction_enthalpy_at_298_K_kJ_mol": {"ωB97M-V": 49.5, "PW6B95-D3(BJ)": 54.7, "PBE0-D3(BJ)": 58.5, "r²SCAN-D4": 63.1, "range": "13.6 kJ/mol, 24% of their mean size", "signs": "agree"}, "of_which_zero_point_kJ_mol": 2.1, "reaction_entropy_at_298_K_J_mol_K": 20.6, "ωB97M-V_reaction_free_energy_at_1_bar_kJ_mol": {"100 °C": 41.4, "200 °C": 38.7, "300 °C": 35.9, "400 °C": 33.0}, "paths": [{"whole_spin": "singlet", "tries": 200, "path": "The lowest found. A lower one may exist.", "stages": [{"saddle_between": "the reactants' complex and the products' complex, by descents on the potential, whose saddle is like this one", "imaginary_mode_cm-1": "81i", "enthalpy_over_the_free_reactants_at_298_K_kJ_mol": {"ωB97M-V": 42.2, "PW6B95-D3(BJ)": 34.3, "PBE0-D3(BJ)": 33.5, "r²SCAN-D4": 39.7, "range": "8.7 kJ/mol, 23% of their mean size", "signs": "agree"}, "of_which_zero_point_kJ_mol": 11.7, "entropy_at_298_K_J_mol_K": -195.0, "parting": ["Ti–N 2.11 Å, order 0.50", "Si–H 1.61 Å, order 0.56"], "forming": ["Ti–H 1.96 Å, order 0.30", "Si–N 1.92 Å, order 0.65"], "other_bonds_between_the_two": ["Ti–Si 2.94 Å, order 0.16"], "charge_on_the_first_reactants_atoms_e": 0.2, "structure_Å": "Ti 0.00 0.00 0.00; C 1.98 2.04 1.34; H 1.20 2.82 1.29; H 2.61 2.10 0.44; H 2.60 2.25 2.23; N 1.36 0.72 1.45; C 2.39 -0.31 1.58; H 2.93 -0.20 2.54; H 1.93 -1.32 1.58; H 3.12 -0.27 0.76; C 2.19 -0.40 -1.89; H 3.15 0.14 -1.82; H 2.09 -0.77 -2.93; H 2.24 -1.29 -1.24; N 1.06 0.43 -1.53; C 0.88 1.53 -2.45; H 1.76 2.21 -2.46; H 0.00 2.13 -2.19; H 0.74 1.17 -3.49; C -1.53 2.43 -0.03; H -2.06 2.78 0.88; H -0.49 2.79 0.05; H -1.99 2.92 -0.91; N -1.58 0.99 -0.15; C -2.92 0.46 -0.26; H -3.52 0.72 0.64; H -2.89 -0.63 -0.35; H -3.44 0.88 -1.14; C -0.67 -2.24 -1.67; H 0.06 -3.00 -2.04; H -1.68 -2.69 -1.75; H -0.63 -1.38 -2.35; N -0.38 -1.83 -0.31; C -0.46 -2.96 0.60; H 0.25 -3.76 0.31; H -0.24 -2.66 1.63; H -1.48 -3.41 0.60; Si 0.11 0.51 2.89; H -0.43 -0.58 1.82; H -0.70 1.73 2.65; H 1.23 0.85 3.86; Si -1.19 -0.78 4.40; H -2.56 -1.01 3.85; H -1.33 -0.23 5.78; H -0.58 -2.14 4.55"}], "lowest_complexes_found": [{"what": "the products' complex", "enthalpy_over_the_free_reactants_at_298_K_kJ_mol": {"ωB97M-V": 21.4, "PW6B95-D3(BJ)": 15.2, "PBE0-D3(BJ)": 19.1, "r²SCAN-D4": 28.1, "range": "12.9 kJ/mol, 62% of their mean size", "signs": "agree"}, "entropy_at_298_K_J_mol_K": -197.8, "parting": ["Ti–N 2.21 Å, order 0.36", "Si–H 1.86 Å, order 0.29"], "forming": ["Ti–H 1.80 Å, order 0.54", "Si–N 1.82 Å, order 0.83"], "other_bonds_between_the_two": ["Ti–Si 2.87 Å, order 0.18"], "charge_on_the_first_reactants_atoms_e": 0.11}]}], "rates": {"°C": [100, 200, 300, 400], "log10_rate_constant_cm3_per_molecule_and_s": {"ωB97M-V": [-22.5, -21.0, -20.0, -19.3], "PW6B95-D3(BJ)": [-21.4, -20.1, -19.3, -18.7], "PBE0-D3(BJ)": [-21.3, -20.1, -19.2, -18.6], "r²SCAN-D4": [-22.1, -20.7, -19.8, -19.1], "range": [1.2, 0.9, 0.8, 0.7]}, "ωB97M-V_log10_chance_per_collision": [-13.0, -11.6, -10.6, -9.9], "ωB97M-V_limited_at_300_°C_by": "a saddle", "ωB97M-V_tunnelling_factor_at_the_highest_saddle": [1.0, 1.0, 1.0, 1.0]}, "run_times": ["search over shapes, conformers and spins, with the learned potential OrbMol-v2, 2 runs (29 to 37 atoms): 90 to 112 s each on 16 vCPUs (Intel Xeon).", "ωB97X-D3(BJ) relaxations and vibrations, and single points in four functionals, in PySCF, 2 runs (29 to 37 atoms): 2,161 to 5,897 s each on 16 vCPUs (AMD EPYC, Intel Xeon).", "search over shapes, conformers and spins, with the learned potential OrbMol-v2, 2 runs (8 to 16 atoms): 16 to 35 s each on 4 vCPUs (AMD EPYC, Intel Xeon).", "ωB97X-D3(BJ) relaxations and vibrations, and single points in four functionals, in PySCF (8 atoms): 60 s on 4 vCPUs (AMD EPYC).", "ωB97X-D3(BJ) relaxations and vibrations, and single points in four functionals, in PySCF (16 atoms): 372 s on 8 vCPUs (AMD EPYC).", "search for a reaction's path, with the learned potential OrbMol-v2 (45 atoms): 4,294 s on 16 vCPUs (AMD EPYC).", "ωB97X-D3(BJ) saddle search and vibrations, and single points in four functionals, in PySCF (45 atoms): 11,563 s on 32 vCPUs (Intel Xeon).", "ωB97X-D3(BJ) relaxation of a complex, its vibrations, and single points in four functionals, in PySCF (45 atoms): 10,186 s on 32 vCPUs (AMD EPYC).", "search for a reaction's path, with the learned potential OrbMol-v2 (45 atoms): 3,491 s on 32 vCPUs (AMD EPYC)."]}